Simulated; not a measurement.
{"material": "Cc Cu₂GeSe₃(010) on F-43m InSb(110)", "family": "junctions of semiconductors and insulators", "design": {"substrate": "InSb", "film": "Cu2GeSe3", "fit": 1}, "method": "One abrupt interface between two stoichiometric slabs in vacuum, at 0 K, with the film strained to the substrate. Indices are on the axes of each space group's standard setting. Each crystal was relaxed beforehand in r²SCAN+rVV10 in VASP. The learned potential PET-MAD ranked its faces and endings, and with D3 chose the arrangement, and but for magnetic metals and some other magnets set the film's thinning and inner displacements and each slab's far face, which DFT holds as they are. r²SCAN+rVV10 in our DFT code (PAW, 480 eV, dipole correction) relaxed up to 6 Å on each side of the interface, and the same atoms of each slab alone, for up to three pairs of endings. The values are those of the pair with the highest work of separation less the cost of its two cuts, which is the potential's less what the bare slabs gain in DFT. Band edges are those of the unstrained bulk crystals in HSE06, plus any spin–orbit shift from r²SCAN in VASP, lined up by the atoms' potentials in each slab's middle, and followed to the interface along any field there.", "check_against_measurements": {"summary": "The valence offsets were compared with published measurements on 103 pairs, whatever face was measured, and the conduction offsets on 40, many of them derived from measured gaps. They were 0.91 and 0.93 eV off (root mean square). Half of the valence offsets were within 0.38 eV, but 19 missed by over 1 eV, and the worst by 3.9 eV. Sorted afterwards, those with a face that is said to be made neutral by a partly filled plane, or with a warning of a field, did no better than predicting no change, and those with a gap of over 6 eV were about 1.2 eV off. The work and the dipole are unchecked. About a fifth of the library was added after this comparison: most of its magnets, ordered alloys and semimetals, every crystal of over 24 atoms, and those with Pr, Nd or a noble gas.", "properties": {"valence offset": {"bar": "missed, with a mean error in a change of 0.92 eV, against a bar of 0.35 and 1.76 for predicting no change", "least_change_taken_as_resolved": "0.95 eV"}, "conduction offset": {"bar": "missed, with a mean error in a change of 0.70 eV, against a bar of 0.35 and 1.42 for predicting no change", "least_change_taken_as_resolved": "0.95 eV"}}}, "known_limit": "Our DFT code often warns that a k-mesh, which is shifted off Γ, lacks the crystal's symmetry. For 107 bulk crystals with that warning, the HSE06 gaps were within 0.1 eV of VASP's. Its effect on the slabs is untested.", "warnings": ["Nothing tests how far the two crystals would react in time, or whether this interface could be grown. Other faces, endings or oxygen contents can give very different values."], "caution": "Some of these results are doubtful; see the notes after them.", "substrate": {"formula": "InSb", "space_group": "F-43m", "lattice_lengths_A": [6.528, 6.528, 6.528], "face": "(110)", "cells_in_the_ending": 1, "outer_planes_before_relaxing": "InSb, InSb at 2.3 Å", "on_the_relaxed_bare_face": "each element's outermost atom lies at a depth of 0.0 Å for Sb and 0.8 Å for In", "hse06_gap_eV": 0.09, "r2scan_rvv10_gap_without_spin_orbit_coupling_eV": 0.09, "spin_orbit_coupling_included": true, "bare_ionisation_energy_eV": 4.59, "bare_electron_affinity_eV": 4.5}, "film": {"formula": "Cu2GeSe3", "space_group": "Cc", "lattice_lengths_A": [6.754, 11.783, 6.797], "face": "(010)", "cells_in_the_ending": 1, "outer_planes_before_relaxing": "CuGeSe₂, Cu₂Se₂ at 1.9 Å", "on_the_relaxed_bare_face": "each element's outermost atom lies at a depth of 0.0 Å for Se, 0.7 Å for Ge and 0.7 Å for Cu", "note": "The lattice lengths are the unstrained crystal's, and the bare levels the strained film's.", "hse06_gap_eV": 0.48, "r2scan_rvv10_gap_without_spin_orbit_coupling_eV": 0.08, "spin_orbit_coupling_included": true, "bare_ionisation_energy_eV": 5.34, "bare_electron_affinity_eV": 4.85}, "fit": "2 cells of Cu₂GeSe₃(010) on 3 of InSb(110), with [101] along [1-1-2], in 90.4 Å² and 156 atoms; the film is strained by +2.5% and +1.6% in the plane and −1.6% along its normal", "values": {"valence_offset_eV": 0.06, "conduction_offset_eV": 0.45, "work_of_separation_J_per_m2": 0.67, "shortest_distance_across_A": 2.62, "interface_dipole_eV": 0.8, "alignment": "between types I and II, as the two valence edges are nearly level"}, "standard_errors": {"valence_offset_eV": 0.2, "conduction_offset_eV": 0.2, "interface_dipole_eV": 0.2}, "definitions": {"valence_offset_eV": "The film's valence edge less the substrate's.", "conduction_offset_eV": "The film's conduction edge less the substrate's.", "work_of_separation_J_per_m2": "The energy to part the interface into two relaxed slabs, with the film still strained.", "shortest_distance_across_A": "The shortest distance between an atom of the substrate and one of the film.", "interface_dipole_eV": "How far joining raises the film's levels against the substrate's, from where a common vacuum level puts them.", "standard_errors": "Rough allowances for tied endings, a field in a slab, charge in r²SCAN's bands or a semimetal's gap on the k-mesh. They aren't statistical, and leave out the method's own error."}, "search": ["the learned potential PET-MAD, with D3's dispersion, relaxed 32 placings, and has a work of separation of 0.68 J/m² for this one", "InSb ends, before relaxing and in one cell of its face, in InSb, InSb at 2.3 Å", "Cu₂GeSe₃ ends, before relaxing and in one cell of its face, in CuGeSe₂, Cu₂Se₂ at 1.9 Å"], "other_endings": [], "bonding": "shortest distance across 2.62 Å (Se–Sb, the film's atom first); contacts within 1.17 times their covalent radii and 0.7 Å of both atoms' shortest: Se–Sb 2.2 per nm² at 2.62–2.67 Å, Se–In 2.2 per nm² at 2.64–2.77 Å, Cu–Sb 1.1 per nm² at 2.66 Å, Ge–In 1.1 per nm² at 2.71 Å, Cu–In 2.2 per nm² at 3.04–3.05 Å", "structure": {"cell_A": [[4.616, 6.528, 0.0], [-9.231, 6.528, 0.0], [0.0, 0.0, 60.48]], "symbols": "In Sb In Sb In Sb In Sb In Sb In Sb In Sb In Sb In Sb In Sb In Sb In Sb In Sb In Sb In Sb In Sb In Sb In Sb In Sb In Sb In Sb In Sb In Sb In Sb In Sb In Sb In Sb In Sb In Sb In Sb Se Se Cu Ge Cu Se Se Cu Ge Cu Se Se Se Se Cu Ge Cu Se Se Cu Ge Cu Se Se Se Se Cu Ge Cu Se Se Cu Ge Cu Se Se Se Se Cu Ge Cu Se Se Cu Ge Cu Se Se Se Se Cu Ge Cu Se Se Cu Ge Cu Se Se Se Se Cu Ge Cu Se Se Cu Ge Cu Se Se Se Se Cu Ge Cu Se Se Cu Ge Cu Se Se Se Se Cu Ge Cu Se Se Cu Ge Cu Se Se", "substrate_atoms": 60, "positions_from_the_learned_potential_A": [[-2.31, 10.26, 8.75], [-4.62, 11.63, 7.93], [-4.61, 6.47, 10.44], [-2.3, 8.11, 10.53], [-2.31, 9.79, 12.8], [-4.62, 11.42, 12.8], [-4.62, 6.53, 15.11], [-2.31, 8.16, 15.11], [-2.31, 9.79, 17.42], [-4.62, 11.42, 17.42], [-4.62, 6.53, 19.73], [-2.31, 8.16, 19.73], [-2.31, 9.79, 22.04], [-4.62, 11.42, 22.04], [-4.62, 6.53, 24.34], [-2.31, 8.16, 24.34], [-2.22, 9.85, 26.65], [-4.64, 11.3, 26.61], [-4.5, 6.67, 28.96], [-2.02, 8.02, 28.84], [2.3, 3.73, 8.75], [0.0, 5.1, 7.93], [-4.61, 13.0, 10.44], [-6.92, 8.11, 10.53], [2.31, 3.26, 12.8], [-0.0, 4.9, 12.8], [0.0, 0.0, 15.11], [-6.92, 8.16, 15.11], [-6.92, 9.79, 17.42], [-0.0, 4.9, 17.42], [0.0, 0.0, 19.73], [-6.92, 8.16, 19.73], [2.31, 3.26, 22.04], [-0.0, 4.9, 22.04], [0.0, 0.0, 24.34], [-6.92, 8.16, 24.34], [-6.95, 9.7, 26.68], [-0.0, 4.78, 26.52], [4.16, 6.55, 28.72], [-7.12, 7.91, 28.93], [-2.31, 3.73, 8.75], [-4.62, 5.1, 7.93], [0.01, 6.47, 10.44], [2.31, 8.11, 10.53], [-2.31, 3.26, 12.8], [-4.62, 4.9, 12.8], [0.0, 6.53, 15.11], [-2.31, 1.63, 15.11], [-2.31, 3.26, 17.42], [-4.62, 4.9, 17.42], [0.0, 6.53, 19.73], [2.31, 8.16, 19.73], [-2.31, 3.26, 22.04], [-4.62, 4.9, 22.04], [0.0, 6.53, 24.34], [-2.31, 1.63, 24.34], [-2.36, 3.23, 26.66], [-4.59, 4.99, 26.67], [0.35, 6.44, 28.69], [-2.42, 1.97, 29.14], [-2.48, 2.22, 52.47], [-0.14, 5.57, 52.55], [-2.1, 4.47, 51.74], [0.14, 7.75, 51.82], [0.89, 4.78, 50.5], [-1.4, 8.88, 50.45], [3.2, 5.57, 50.41], [-3.65, 8.0, 50.45], [-2.48, 4.84, 48.54], [-0.27, 7.94, 48.52], [-2.56, 2.3, 48.51], [-0.19, 5.53, 48.49], [-1.34, 8.8, 46.54], [3.2, 5.56, 46.53], [0.89, 4.68, 46.54], [-3.62, 8.09, 46.51], [-2.48, 4.71, 44.64], [-2.54, 2.31, 44.62], [-0.23, 5.57, 44.62], [-0.17, 7.97, 44.6], [1.0, 4.82, 42.73], [-3.73, 7.94, 42.7], [-1.42, 8.82, 42.72], [3.28, 5.53, 42.7], [-2.49, 2.27, 40.74], [-0.26, 5.56, 40.73], [-2.57, 4.68, 40.74], [-0.16, 8.09, 40.72], [0.99, 4.71, 38.84], [-1.38, 8.83, 38.82], [3.23, 5.57, 38.83], [-3.63, 7.97, 38.8], [-2.47, 4.82, 36.93], [-0.26, 7.94, 36.9], [-2.57, 2.29, 36.92], [-0.19, 5.53, 36.91], [-1.31, 8.79, 34.92], [3.16, 5.56, 34.95], [0.86, 4.69, 34.94], [-3.61, 8.07, 34.94], [-2.41, 4.81, 32.99], [-2.51, 2.35, 32.99], [-0.13, 5.53, 32.94], [-0.1, 7.91, 33.03], [1.05, 5.0, 30.9], [-3.58, 7.31, 31.8], [-1.67, 8.74, 31.33], [3.46, 5.47, 31.17], [-4.78, 8.75, 52.47], [-7.07, 5.57, 52.55], [-4.41, 10.99, 51.74], [-6.79, 7.75, 51.82], [-6.04, 4.78, 50.5], [0.91, 2.35, 50.45], [-3.72, 5.57, 50.41], [-1.34, 1.47, 50.45], [-4.79, 11.36, 48.54], [-7.19, 7.94, 48.52], [-4.87, 8.83, 48.51], [-7.12, 5.53, 48.49], [0.97, 2.27, 46.54], [-3.72, 5.56, 46.53], [-6.03, 4.68, 46.54], [-1.31, 1.56, 46.51], [-4.78, 11.24, 44.64], [-4.84, 8.83, 44.62], [-7.15, 5.57, 44.62], [-7.09, 7.97, 44.6], [-5.93, 4.82, 42.73], [-1.42, 1.41, 42.7], [0.89, 2.29, 42.72], [-3.65, 5.53, 42.7], [-4.8, 8.8, 40.74], [-7.18, 5.56, 40.73], [-4.88, 11.21, 40.74], [-7.08, 8.09, 40.72], [-5.94, 4.71, 38.84], [0.92, 2.31, 38.82], [-3.69, 5.57, 38.83], [-1.32, 1.45, 38.8], [-4.77, 11.35, 36.93], [-7.19, 7.94, 36.9], [-4.88, 8.82, 36.92], [-7.11, 5.53, 36.91], [0.93, 2.29, 34.98], [-3.71, 5.55, 34.91], [-5.99, 4.65, 34.98], [-1.34, 1.57, 34.91], [-4.71, 11.16, 33.19], [-4.94, 8.77, 33.11], [-7.15, 5.54, 33.1], [-7.18, 7.9, 33.09], [-6.52, 4.73, 30.9], [-1.05, 1.39, 31.34], [1.12, 2.47, 31.14], [-3.97, 5.13, 31.06]], "relaxed_positions_A": [[-2.31, 10.26, 8.75], [-4.62, 11.63, 7.93], [-4.61, 6.47, 10.44], [-2.3, 8.11, 10.53], [-2.31, 9.79, 12.8], [-4.62, 11.42, 12.8], [-4.62, 6.53, 15.11], [-2.31, 8.16, 15.11], [-2.31, 9.79, 17.42], [-4.62, 11.42, 17.42], [-4.62, 6.53, 19.73], [-2.31, 8.16, 19.73], [-2.31, 9.79, 22.04], [-4.62, 11.42, 22.04], [-4.62, 6.53, 24.34], [-2.31, 8.16, 24.34], [-2.22, 9.87, 26.65], [-4.64, 11.31, 26.6], [-4.49, 6.68, 29.0], [-2.02, 8.01, 28.81], [2.3, 3.73, 8.75], [0.0, 5.1, 7.93], [-4.61, 13.0, 10.44], [-6.92, 8.11, 10.53], [2.31, 3.26, 12.8], [0.0, 4.9, 12.8], [0.0, 0.0, 15.11], [-6.92, 8.16, 15.11], [-6.92, 9.79, 17.42], [0.0, 4.9, 17.42], [0.0, 0.0, 19.73], [-6.92, 8.16, 19.73], [2.31, 3.26, 22.04], [0.0, 4.9, 22.04], [0.0, 0.0, 24.34], [-6.92, 8.16, 24.34], [-6.95, 9.7, 26.69], [0.0, 4.79, 26.53], [4.18, 6.56, 28.72], [-7.11, 7.92, 28.94], [-2.31, 3.73, 8.75], [-4.62, 5.1, 7.93], [0.01, 6.47, 10.44], [2.31, 8.11, 10.53], [-2.31, 3.26, 12.8], [-4.62, 4.9, 12.8], [0.0, 6.53, 15.11], [-2.31, 1.63, 15.11], [-2.31, 3.26, 17.42], [-4.62, 4.9, 17.42], [0.0, 6.53, 19.73], [2.31, 8.16, 19.73], [-2.31, 3.26, 22.04], [-4.62, 4.9, 22.04], [0.0, 6.53, 24.34], [-2.31, 1.63, 24.34], [-2.36, 3.23, 26.67], [-4.58, 5.01, 26.68], [0.34, 6.42, 28.75], [-2.43, 1.97, 29.14], [-2.47, 2.22, 52.48], [-0.14, 5.57, 52.56], [-2.1, 4.47, 51.76], [0.14, 7.76, 51.84], [0.89, 4.78, 50.52], [-1.39, 8.88, 50.47], [3.21, 5.58, 50.43], [-3.65, 8.01, 50.47], [-2.48, 4.84, 48.55], [-0.27, 7.94, 48.54], [-2.56, 2.31, 48.53], [-0.19, 5.54, 48.5], [-1.34, 8.8, 46.55], [3.2, 5.56, 46.54], [0.9, 4.69, 46.56], [-3.62, 8.09, 46.53], [-2.47, 4.71, 44.65], [-2.54, 2.31, 44.64], [-0.23, 5.58, 44.64], [-0.17, 7.98, 44.62], [1.0, 4.83, 42.75], [-3.72, 7.95, 42.72], [-1.41, 8.83, 42.73], [3.28, 5.54, 42.72], [-2.49, 2.28, 40.76], [-0.26, 5.56, 40.75], [-2.57, 4.69, 40.76], [-0.16, 8.09, 40.73], [0.99, 4.71, 38.86], [-1.38, 8.84, 38.84], [3.23, 5.58, 38.84], [-3.63, 7.98, 38.82], [-2.46, 4.83, 36.95], [-0.26, 7.95, 36.92], [-2.57, 2.3, 36.94], [-0.18, 5.54, 36.92], [-1.3, 8.8, 34.92], [3.17, 5.55, 34.95], [0.89, 4.7, 34.96], [-3.6, 8.08, 34.95], [-2.43, 4.82, 33.0], [-2.51, 2.36, 33.02], [-0.13, 5.52, 32.96], [-0.1, 7.91, 33.04], [1.04, 4.99, 30.93], [-3.59, 7.3, 31.83], [-1.66, 8.71, 31.31], [3.45, 5.49, 31.17], [-4.78, 8.75, 52.48], [-7.07, 5.57, 52.56], [-4.4, 11.0, 51.76], [-6.78, 7.76, 51.84], [-6.03, 4.78, 50.52], [0.91, 2.35, 50.47], [-3.72, 5.58, 50.43], [-1.34, 1.48, 50.47], [-4.79, 11.37, 48.55], [-7.19, 7.94, 48.54], [-4.87, 8.84, 48.53], [-7.12, 5.54, 48.5], [0.97, 2.28, 46.55], [-3.72, 5.56, 46.54], [-6.03, 4.69, 46.56], [-1.31, 1.56, 46.53], [-4.78, 11.24, 44.65], [-4.84, 8.84, 44.64], [-7.15, 5.58, 44.64], [-7.09, 7.98, 44.62], [-5.93, 4.83, 42.75], [-1.42, 1.42, 42.72], [0.89, 2.3, 42.73], [-3.65, 5.54, 42.72], [-4.8, 8.8, 40.76], [-7.18, 5.56, 40.75], [-4.87, 11.21, 40.76], [-7.08, 8.09, 40.73], [-5.94, 4.71, 38.86], [0.93, 2.31, 38.84], [-3.69, 5.58, 38.84], [-1.32, 1.45, 38.82], [-4.77, 11.35, 36.95], [-7.19, 7.95, 36.92], [-4.88, 8.83, 36.94], [-7.11, 5.54, 36.92], [0.94, 2.3, 34.99], [-3.7, 5.56, 34.92], [-5.97, 4.67, 34.99], [-1.33, 1.56, 34.94], [-4.71, 11.16, 33.17], [-4.94, 8.77, 33.12], [-7.15, 5.54, 33.1], [-7.19, 7.9, 33.11], [-6.52, 4.72, 30.9], [-1.08, 1.42, 31.37], [1.11, 2.47, 31.17], [-3.97, 5.11, 31.05]], "largest_force_eV_per_A": 0.025}, "notes_on_the_results": {"warnings": ["r²SCAN inverts InSb's bands, at least with spin–orbit coupling, so its shifts are those of its p and s levels at Γ, which were told apart once beforehand. Its edges are less sure for that.", "In r²SCAN's narrower gaps the two crystals' bands overlap, so charge that passes between them may make the offsets too small."]}, "run_times": ["structure search with the learned potential PET-MAD and D3 (156 atoms): 201 s on 16 vCPUs (Intel Xeon).", "r²SCAN+rVV10 potentials and edges of a bulk crystal in our DFT code, 2 runs (2 to 12 atoms): 5 to 21 s each on 16 vCPUs (AMD EPYC).", "HSE06 band edges of a bulk crystal in our DFT code, 2 runs (2 to 12 atoms): 6 to 28 s each on 16 vCPUs (AMD EPYC).", "r²SCAN+rVV10 relaxation of a slab in our DFT code, 3 runs (60 to 156 atoms): 88 to 381 s each on 16 vCPUs (AMD EPYC).", "r²SCAN+rVV10 single point of a slab in our DFT code, 3 runs (60 to 156 atoms): 59 to 342 s each on 16 vCPUs (AMD EPYC)."]}